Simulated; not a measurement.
{"reaction": "MoOF4 + Si(OH)(CH3)(OSiH3)2 → Mo(OSi(CH3)(OSiH3)2)(OH)F4", "site": "Si(OH)(CH3)(OSiH3)2 stands for a silanol beside a methyl. The surface is a low-k SiOCH.", "what": "Addition across Mo=O. It breaks H–O, and makes Mo–O and H–O.", "about": "In area-selective deposition, unwanted growth often starts at a few sites or flaws of the surface that should stay bare. This is one first reaction at such a site, of a precursor, a fragment of one, an inhibitor, a co-reactant or a by-product. The second reactant is a small molecule that stands for one site of a surface, and its other groups only cap the bonds that would go on into the solid. It's free in the gas, so it lacks the solid's stiffness, crowding and neighbouring sites, and a cap that bends round and binds can set a value or a trend. Each molecule is taken as a monomer, though some dimerise, as many of Al's do. The entropies and rates are those of two free molecules, so they don't give a chance of sticking to a surface. The reaction was listed by rule, so the same pair may react faster in another way, and its molecules may never have been made. A complex may be held by a cap, and needn't be the lowest. Formulas show which atoms were joined at the start, and no multiple bonds.", "method": {"program": "PySCF 2.15.1, in Gaussian basis sets with density fitting. Elements beyond Kr have scalar-relativistic core potentials, and lighter ones no relativity.", "search": "The learned potential OrbMol-v2 searched each molecule's shapes, conformers and spins. It sought the path from random guesses with the bonds half made, and by drawing the free molecules together, and followed each saddle down on both sides. Isomers of one complex are taken to interconvert freely.", "structures": "The lowest few forms of each molecule and the lowest path's saddles were relaxed in ωB97X-D3(BJ), in def2-TZVP with def2-SVP on C and H. So were that path's intermediates, and the reactants' complex and the deepest one where the potential binds them by over 34 kJ/mol, in one whole spin. That functional also gave the harmonic vibrations (by finite differences), the dipoles, the Mayer bond orders and the Hirshfeld charges, whose free atoms are spherical, spin-restricted Hartree–Fock ones.", "energies": "Single points on those structures in def2-TZVPD, with no counterpoise correction. ωB97M-V is the main method, and each molecule has the spin that is lowest in it. Open shells are unrestricted, and so is a singlet saddle, pair's complex or molecule with a partly filled d shell, where ωB97X-D3(BJ) finds that lower. Those states were tested for stability only in that functional, from which the others start. The d⁰ molecules of Cr, Ru and Os were tested too, unless a doubt says otherwise, but are taken as open shells only where all four functionals prefer that by 8 kJ/mol or more, since exact exchange favours it. Other singlet molecules are restricted and untested. r²SCAN has no exact exchange, and usually puts barriers too low. Spin–orbit coupling is left out, but for the levels of free O, OH and halogen atoms, which are from separate first-order PBE0 runs in our DFT code.", "thermal_terms": "Ideal gases at 1 bar, of rigid rotors with unscaled harmonic vibrations, each in one conformer. The entropy of modes under about 100 cm⁻¹ is damped by Grimme's formula. All the methods share these terms.", "rates": "Transition-state theory from the free reactants over each saddle, with Eckart's tunnelling. That is in series with their meeting, as hard spheres 5 Å across, and with the products' parting, by detailed balance with such a meeting (or for a single product, with its falling apart at kT/h). They're forward rates, in the limit of high pressure, with any complex in a steady state. An error of 10 kJ/mol changes one eightfold at 300 °C. The shared entropies' error can be tenfold too, and isn't in the spread."}, "known_errors": ["Against measurements on small molecules, ωB97M-V missed three of our five marks. Its reaction enthalpies are off by 7 kJ/mol on average (8%) in 27 cases with no transition metal, which passed, and by 20 (24%) in 14 with one, which missed. Its 16 rates of abstraction are off threefold on average, which passed. Its 12 other rates are off twentyfold, and their changes between like cases by 106%, which missed. The worst are its only two of transition metals: Ti(NMe2)4 with NH3 is ten million times too slow, for no known reason, and Fe(CO)4 with H2, which changes spin, 20,000 times too fast. Its 20 activation energies are off by 7 kJ/mol (42%), which missed. In that order CCSD(T), which lacks that Ti case, is off by 6%, 16%, elevenfold, eightfold and 21%. Four more cases have no calculated rate. Nearly all the rates are of silanes and germanes, and none is of Mo, W, Ru, Rh or Ir, nor of an exchange between centres, a silylation, an addition to an oxo or a transfer of O.", "In 47 random cases with a rate, most of them small, a separate search from other random starts gave one over ten times higher in 1 (2%), by 300,000 times, and over ten times lower in 2.", "DFT refines only the potential's lowest saddle for a stage, unless that fails. ", "No site's model was checked against a measurement on a surface. So a small difference between two sites may be chance."], "molecules": {"MoOF4": {"spin": "singlet", "charges_e": ["Mo +1.13"], "dipole_D": 0.24, "symmetry_number": 4}, "Si(OH)(CH3)(OSiH3)2": {"spin": "singlet", "reacting_bonds": ["H–O 0.96 Å, order 0.93"], "dipole_D": 0.54, "symmetry_number": 1}, "Mo(OSi(CH3)(OSiH3)2)(OH)F4": {"spin": "singlet", "reacting_bonds": ["Mo–O 1.80 Å, order 1.14", "H–O 0.97 Å, order 0.93"], "charges_e": ["Mo +1.10"], "dipole_D": 1.87, "symmetry_number": 1}}, "the_parted_bond_in_the_product": "H–O 4.10 Å, order 0.00", "reaction_enthalpy_at_298_K_kJ_mol": {"ωB97M-V": 8.7, "PW6B95-D3(BJ)": -5.1, "PBE0-D3(BJ)": 2.0, "r²SCAN-D4": -14.5, "range": "23.2 kJ/mol, of values near zero", "signs": "differ"}, "of_which_zero_point_kJ_mol": 5.9, "reaction_entropy_at_298_K_J_mol_K": -198.9, "ωB97M-V_reaction_free_energy_at_1_bar_kJ_mol": {"100 °C": 83.2, "200 °C": 103.2, "300 °C": 123.0, "400 °C": 142.6}, "paths": [{"whole_spin": "singlet", "tries": 200, "path": "The lowest found. A lower one may exist.", "stages": [{"saddle_between": "the reactants' complex and the product, by descents on the potential, whose saddle is like this one", "imaginary_mode_cm-1": "1367i", "enthalpy_over_the_free_reactants_at_298_K_kJ_mol": {"ωB97M-V": 82.5, "PW6B95-D3(BJ)": 73.7, "PBE0-D3(BJ)": 74.9, "r²SCAN-D4": 55.2, "range": "27.3 kJ/mol, 38% of their mean size", "signs": "agree"}, "of_which_zero_point_kJ_mol": -4.1, "entropy_at_298_K_J_mol_K": -203.1, "parting": ["H–O 1.31 Å, order 0.31"], "forming": ["Mo–O 2.04 Å, order 0.69", "H–O 1.14 Å, order 0.57"], "charge_on_the_first_reactants_atoms_e": 0.05, "structure_Å": "Mo 0.00 0.00 0.00; F 0.43 0.69 1.64; F -0.71 -0.27 -1.67; F 0.55 1.64 -0.66; F -1.74 0.09 0.56; O 0.39 -1.67 0.36; C 4.30 -0.98 -2.01; H 4.81 -1.30 -1.08; H 3.86 -1.87 -2.49; H 5.06 -0.57 -2.69; Si 3.00 0.27 -1.65; O 1.90 -0.41 -0.59; H 1.43 -1.52 -0.09; O 2.21 0.67 -3.01; Si 1.45 1.95 -3.72; H 1.85 3.21 -3.05; H 1.88 1.98 -5.14; H -0.02 1.77 -3.64; O 3.64 1.59 -0.96; Si 3.42 2.78 0.15; H 2.58 3.86 -0.42; H 2.77 2.22 1.36; H 4.75 3.32 0.50"}], "lowest_complexes_found": [{"what": "the reactants' complex", "enthalpy_over_the_free_reactants_at_298_K_kJ_mol": {"ωB97M-V": -78.2, "PW6B95-D3(BJ)": -77.6, "PBE0-D3(BJ)": -71.4, "r²SCAN-D4": -74.7, "range": "6.8 kJ/mol, 9% of their mean size", "signs": "agree"}, "entropy_at_298_K_J_mol_K": -178.7, "parting": ["H–O 0.96 Å, order 0.91"], "forming": ["Mo–O 2.35 Å, order 0.24", "H–O 4.47 Å, order 0.00"], "charge_on_the_first_reactants_atoms_e": -0.1}]}], "rates": {"°C": [100, 200, 300, 400], "log10_rate_constant_cm3_per_molecule_and_s": {"ωB97M-V": [-28.0, -25.7, -24.1, -23.0], "PW6B95-D3(BJ)": [-26.8, -24.7, -23.3, -22.3], "PBE0-D3(BJ)": [-27.0, -24.9, -23.4, -22.4], "r²SCAN-D4": [-24.2, -22.7, -21.6, -20.9], "range": [3.8, 3.0, 2.5, 2.1]}, "ωB97M-V_log10_chance_per_collision": [-18.4, -16.1, -14.6, -13.5], "ωB97M-V_limited_at_300_°C_by": "a saddle", "ωB97M-V_tunnelling_factor_at_the_highest_saddle": [4.1, 2.3, 1.7, 1.5]}, "run_times": ["search over shapes, conformers and spins, with the learned potential OrbMol-v2, 3 runs (6 to 23 atoms): 22 to 185 s each on 4 vCPUs (AMD EPYC).", "ωB97X-D3(BJ) relaxations and vibrations, and single points in four functionals, in PySCF, 2 runs (6 to 17 atoms): 175 to 1,464 s each on 8 vCPUs (AMD EPYC).", "ωB97X-D3(BJ) relaxations and vibrations, and single points in four functionals, in PySCF (23 atoms): 4,078 s on 32 vCPUs (AMD EPYC).", "search for a reaction's path, with the learned potential OrbMol-v2, 2 runs (23 atoms): 689 to 1,214 s each on 16 vCPUs (AMD EPYC).", "ωB97X-D3(BJ) saddle search and vibrations, and single points in four functionals, in PySCF (23 atoms): 2,290 s on 32 vCPUs (AMD EPYC).", "ωB97X-D3(BJ) relaxation of a complex, its vibrations, and single points in four functionals, in PySCF (23 atoms): 3,064 s on 32 vCPUs (AMD EPYC)."]}